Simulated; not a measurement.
{"formula": "RbCmSe4", "space_group": "P4/nbm", "property": "magnetic ordering temperature, exchange couplings and magnons", "method": {"name": "r²SCAN+rVV10 fit to collinear orders' energies, with a classical Monte Carlo", "program": "The DFT code and UppASD 6.0.2", "known_error": "Our tests had too few crystals with such spins to give its error."}, "notes": ["The couplings are from the energies of collinear orders, with the relaxed crystal held. 13 runs were made, in cells of up to 24 atoms. The k-meshes have 32 to 64 points.", "The Curie–Weiss temperature is much rougher than an ordering temperature, and can have the wrong sign where couplings compete.", "With the same couplings, quantum spins S would have mean-field and Curie–Weiss temperatures (S + 1)/S times as large as these classical ones.", "The remaining notes are on the crystal's structure and ground state.", "Nearly all the compounds of Cm from which the hull is built are copies of like elements' compounds, so a missing competing phase is likelier than usual.", "r²SCAN+rVV10 can choose the wrong magnetic order, or give one to a crystal that really has none."], "caution": "Some of these results are doubtful; see the notes after them.", "structure": {"origin_choice": 2, "cell": {"a": 6.319, "c": 8.538}, "sites": [["Rb", "2a", 0.25, 0.25, 0], ["Cm", "2b", 0.25, 0.25, 0.5], ["Se", "8m", 0.1157, 0.8843, 0.2955]], "relaxed_in": "r²SCAN+rVV10", "starting_structure": "a guess, made by putting other elements into another crystal's structure, with its cell estimated from like compounds, by learned potentials and a fit to DFT's volumes"}, "values": {"neel_temperature_K": null}, "ground_state": {"method": "r²SCAN+rVV10", "program": "dft", "energy_above_hull_meV_per_atom": 0, "magnetic_order": "antiferromagnetic"}, "notes_on_the_results": {"notes": ["Because of the f moments of Cm, none of the figures below is given as a value.", "They are fitted to E = −Σ J e·e over pairs of unit vectors, so a positive J favours parallel spins. There are 4 couplings, out to 8.9 Å, which take in those of longer bonds. Of the couplings, 1 is too small to tell from none, and taken as none. The fit misses the energies by 0.02 meV per spin, where those energies span 12 meV per spin. The spins are Cm 7.0 μB, by the orders' net moments. Spin–orbit coupling is left out, and the functional describes the f moments of Cm badly, so what follows may be far from the truth.", "The chief couplings in meV, each with the first atom's number of such neighbours and how their spins lie: Cm–Cm −3.03 (4 at 4.47 Å, opposed), −0.86 (4 at 6.32 Å, parallel), −0.22 (4 at 8.94 Å, parallel).", "All of one atom's couplings add up to: Cm +7.81 meV. In such a sum each counts as positive where it favours this order. In the model, parallel spins lie 12 meV per spin above this order, with the structure held.", "In the model this order is stable against every small turn, so no spiral, canting or other order lies lower.", "In a classical Monte Carlo (UppASD) it orders at 6.0 K, against 30 K in mean field. In one direction its order has next to no stiffness, since its layers or chains are hardly coupled or since couplings cancel, and a lone layer or chain of such spins never quite orders. So the Monte Carlo's figure is only an estimate: the temperature at which the order spreads across the finite sample that was simulated, or across one of its layers. Whether and where the real crystal orders would depend on its anisotropy and on quantum fluctuations, which are left out. Couplings that oppose this order cancel 35% of those that favour it. The Monte Carlo's figure is sensitive to errors in that share. The Curie–Weiss temperature is −63 K for these classical spins.", "Magnons, by UppASD's linear spin-wave theory without anisotropy: their band is 2.0 meV wide, and long waves travel at 0.64 km/s in the fastest direction. The long waves' speed in the slowest direction couldn't be settled. But the long waves depend too much on distant couplings for that to be given as a value.", "The remaining notes are on the crystal's structure and ground state.", "At its size, the gap in r²SCAN+rVV10 is typically 20 to 40% too narrow, by our tests, and can be under half the real one."]}, "run_times": {"this_property": ["r²SCAN+rVV10 single point, 2 runs (12 atoms, 64 k-points, spin-polarised): 78 to 92 s each on 4 vCPUs (Intel Xeon).", "r²SCAN+rVV10 single point, 11 runs (24 atoms, spin-polarised): from 30 s (32 k-points) to 2.0 min (36 k-points) on 16 vCPUs (Intel Xeon), summing to 14 min.", "UppASD, classical Heisenberg Monte Carlo temperature scan with the model's ground state and spin waves (2 spins and 12 couplings per cell, supercells of some thousands of spins): 41 s on 16 vCPUs (AMD EPYC).", "Together these used 4.2 vCPU-hours."]}}